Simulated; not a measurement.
{"material": "P4₂/mnm MoO₂(100) on F-43m SiGe(110)", "family": "metals on semiconductors and insulators", "design": {"substrate": "SiGe", "film": "MoO2 P4_2/mnm", "fit": 1}, "method": "One abrupt interface between two stoichiometric slabs in vacuum, at 0 K, with the film strained to the substrate. Indices are on the axes of each space group's standard setting. Each crystal was relaxed beforehand in r²SCAN+rVV10 in VASP. The learned potential PET-MAD ranked its faces and endings, and with D3 chose the arrangement, and but for magnetic metals and some other magnets set the film's thinning and inner displacements and each slab's far face, which DFT holds as they are. r²SCAN+rVV10 in our DFT code (PAW, 480 eV, dipole correction) relaxed up to 6 Å on each side of the interface, and the same atoms of each slab alone, for up to three pairs of endings. The values are those of the pair with the highest work of separation less the cost of its two cuts, which is the potential's less what the bare slabs gain in DFT. Band edges are those of the unstrained bulk crystals in HSE06, plus any spin–orbit shift from r²SCAN in VASP, lined up by the atoms' potentials in each slab's middle, and followed to the interface along any field there.", "check_against_measurements": {"summary": "The barriers were compared with published measurements on 249 pairs, whatever face was measured and with a pair's two barriers related by its measured gap, and were 0.45 eV off for electrons and 0.53 for holes (root mean square), with the largest misses on wide gaps. Their differences between two substrates under one metal beat predicting none, though for electrons only narrowly without the gaps of over 5 eV, but those between two metals on one substrate didn't: they were 0.44 eV off against 0.38, though 70% of those measured at 0.2 eV or more had the right sign. The works were compared with those of 62 pairs, mostly from liquid drops on ceramics or glass and then raised by 28% (the median by which the solid metals' calculated surface energies exceed their liquids' measured surface tensions), and were 0.76 J/m² too high on average, most of all on nitrides, SiC and diamond, and their differences were worse than predicting none (1.04 against 0.54 J/m²). The dipole is unchecked. Where two metals' barriers were calculated to differ by 0.65 eV or more, the measured difference was typically a third of that, so a ranking of metals is the calculation's, and may not hold in real contacts. The 25 electron barriers that were calculated at 0.6 eV or less, with 1.5 eV or more for holes, were 0.5 eV too low on average. About a fifth of the library was added after this comparison: most of its magnets, ordered alloys and semimetals, every crystal of over 24 atoms, and those with Pr, Nd or a noble gas. Eleven electron barriers with those metals, seven of them Cr's, were then 0.77 eV off, or 0.43 without Cr on BN, which was 2.2 eV too low. Three more were stopped unfinished.", "properties": {"electron barrier": {"bar": "missed, with an error in a change of substrate of 0.63 eV, against a bar of 0.40 and 1.31 for predicting no change", "least_change_taken_as_resolved": "0.65 eV"}, "hole barrier": {"bar": "missed, with an error in a change of substrate of 0.80 eV, against a bar of 0.40 and 1.71 for predicting no change", "least_change_taken_as_resolved": "0.8 eV"}}, "failed": {"a barrier's change between two metals on one substrate": "an error of 0.44 eV, against a bar of 0.40 and 0.38 for predicting no change", "work of separation": "an error in a change of 1.04 J/m², against a bar of 0.45 and 0.54 for predicting no change"}}, "known_limit": "Against measurements of liquid metals on crystals with a gap, this method's works of separation did worse than predicting no change. They are those of ideal, clean faces, and can be many times the measured ones, above all on diamond, SiC and nitrides. Our DFT code often warns that a k-mesh, which is shifted off Γ, lacks the crystal's symmetry. For 107 bulk crystals with that warning, the HSE06 gaps were within 0.1 eV of VASP's. Its effect on the slabs is untested.", "warnings": ["MoO₂ is taken to have no magnetic order, and so has no spin here, whether or not r²SCAN would give it a moment.", "Nothing tests how far the two crystals would react in time, or whether this interface could be grown. Other faces, endings or oxygen contents can give very different values."], "caution": "Some of these results are doubtful; see the notes after them.", "substrate": {"formula": "SiGe", "space_group": "F-43m", "lattice_lengths_A": [5.53, 5.53, 5.53], "face": "(110)", "cells_in_the_ending": 1, "outer_planes_before_relaxing": "SiGe, SiGe at 2.0 Å", "on_the_relaxed_bare_face": "each element's outermost atom lies at a depth of 0.0 Å for Ge and 0.8 Å for Si", "hse06_gap_eV": 1.01, "r2scan_rvv10_gap_without_spin_orbit_coupling_eV": 0.72, "spin_orbit_coupling_included": true, "bare_ionisation_energy_eV": 5.2, "bare_electron_affinity_eV": 4.2}, "film": {"formula": "MoO2", "space_group": "P4_2/mnm", "lattice_lengths_A": [4.912, 4.912, 2.706], "face": "(100)", "cells_in_the_ending": 1, "outer_planes_before_relaxing": "O, Mo at 1.1 Å, O at 2.1 Å, O at 2.5 Å", "on_the_relaxed_bare_face": "each element's outermost atom lies at a depth of 0.0 Å for O and 1.4 Å for Mo", "note": "The lattice lengths are the unstrained crystal's, and the bare levels the strained film's.", "bare_work_function_eV": 6.38}, "fit": "5 cells of MoO₂(100) on 3 of SiGe(110), with [01-1] along [001], in 64.9 Å² and 153 atoms; the film is strained by +2.7% and −4.9% in the plane and +0.4% along its normal", "values": {"electron_barrier_eV": 0.42, "hole_barrier_eV": 0.59, "work_of_separation_J_per_m2": 1.59, "shortest_distance_across_A": 1.66, "interface_dipole_eV": 1.76}, "standard_errors": {}, "definitions": {"electron_barrier_eV": "The substrate's conduction edge less the Fermi level.", "hole_barrier_eV": "The Fermi level less the substrate's valence edge.", "work_of_separation_J_per_m2": "The energy to part the interface into two relaxed slabs, with the film still strained.", "shortest_distance_across_A": "The shortest distance between an atom of the substrate and one of the film.", "interface_dipole_eV": "How far joining raises the film's levels against the substrate's, from where a common vacuum level puts them."}, "search": ["the learned potential PET-MAD, with D3's dispersion, relaxed 32 placings, and has a work of separation of 1.24 J/m² for this one", "SiGe ends, before relaxing and in one cell of its face, in SiGe, SiGe at 2.0 Å", "MoO₂ ends, before relaxing and in one cell of its face, in O, Mo at 1.1 Å, O at 2.1 Å, O at 2.5 Å", "the far face of SiGe, away from the interface, is capped with hydrogen, which the count of atoms includes"], "other_endings": [], "bonding": "shortest distance across 1.66 Å (O–Si, the film's atom first); contacts within 1.17 times their covalent radii and 0.7 Å of both atoms' shortest: O–Si 4.6 per nm² at 1.66–1.71 Å, O–Ge 4.6 per nm² at 1.84–1.91 Å, Mo–Ge 3.1 per nm² at 2.84–3.17 Å, Mo–Si 1.5 per nm² at 3.00 Å", "structure": {"cell_A": [[0.0, 5.53, 0.0], [-11.732, 0.0, 0.0], [0.0, 0.0, 50.4]], "symbols": "Ge Si Ge Si Ge Si Ge Si Ge Si Ge Si Ge Si Ge Si Ge Si Ge Si Ge Si Ge Si H H Ge Si Ge Si Ge Si Ge Si Ge Si Ge Si Ge Si Ge Si Ge Si Ge Si Ge Si Ge Si H H Ge Si Ge Si Ge Si Ge Si Ge Si Ge Si Ge Si Ge Si Ge Si Ge Si Ge Si Ge Si H H O Mo O O Mo O O Mo O O Mo O O Mo O O Mo O O Mo O O Mo O O Mo O O Mo O O Mo O O Mo O O Mo O O Mo O O Mo O O Mo O O Mo O O Mo O O Mo O O Mo O O Mo O O Mo O O Mo O O Mo O O Mo O", "substrate_atoms": 78, "positions_from_the_learned_potential_A": [[-5.86, 2.75, 8.27], [-3.9, 1.4, 8.25], [-7.81, 0.0, 10.19], [-5.86, 4.15, 10.19], [-5.86, 2.77, 12.14], [-7.82, 1.38, 12.14], [-7.82, 0.0, 14.1], [-5.87, 4.15, 14.1], [-5.87, 2.77, 16.05], [-7.82, 1.38, 16.05], [-7.82, 5.53, 18.01], [-5.87, 4.15, 18.01], [-5.87, 2.77, 19.96], [-7.82, 1.38, 19.96], [-7.82, 0.0, 21.92], [-5.87, 4.15, 21.92], [-5.87, 2.77, 23.87], [-7.82, 1.38, 23.87], [-7.84, 0.02, 25.86], [-5.88, 4.18, 25.77], [-5.85, 2.81, 27.68], [-7.79, 1.44, 27.82], [-7.71, 0.22, 29.86], [-5.84, 4.31, 29.54], [-5.86, 3.64, 7.02], [-3.9, 0.52, 7.05], [-1.95, 2.75, 8.27], [-11.72, 1.4, 8.25], [-3.9, 0.0, 10.19], [-1.95, 4.15, 10.19], [-1.95, 2.77, 12.14], [-3.91, 1.38, 12.14], [-3.91, 0.0, 14.1], [-1.96, 4.15, 14.1], [-1.96, 2.77, 16.05], [-3.91, 1.38, 16.05], [-3.91, 5.53, 18.01], [-1.96, 4.15, 18.01], [-1.96, 2.77, 19.96], [-3.91, 1.38, 19.96], [-3.91, 0.0, 21.92], [-1.96, 4.15, 21.92], [-1.96, 2.77, 23.87], [-3.91, 1.38, 23.87], [-3.9, 5.51, 25.8], [-1.95, 4.13, 25.85], [-1.97, 2.76, 27.83], [-3.91, 1.4, 27.7], [-3.81, 0.04, 29.64], [-2.17, 3.8, 30.0], [-1.95, 3.64, 7.02], [-11.72, 0.52, 7.05], [-9.77, 2.75, 8.27], [-7.81, 1.4, 8.25], [-11.72, 0.0, 10.19], [-9.77, 4.15, 10.19], [-9.77, 2.77, 12.14], [-11.73, 1.38, 12.14], [0.0, 0.0, 14.1], [-9.78, 4.15, 14.1], [-9.78, 2.77, 16.05], [0.0, 1.38, 16.05], [0.0, 5.53, 18.01], [-9.78, 4.15, 18.01], [-9.78, 2.77, 19.96], [0.0, 1.38, 19.96], [0.0, 0.0, 21.92], [-9.78, 4.15, 21.92], [-9.78, 2.77, 23.87], [0.0, 1.38, 23.87], [-11.72, 5.5, 25.8], [-9.78, 4.11, 25.9], [-9.81, 2.72, 27.9], [-0.03, 1.33, 27.75], [-0.42, 5.33, 29.58], [-9.31, 4.01, 29.89], [-9.77, 3.64, 7.02], [-7.81, 0.52, 7.05], [-7.72, 4.71, 43.38], [-6.61, 4.02, 42.0], [-5.97, 2.39, 41.12], [-5.94, 5.25, 40.79], [-6.64, 1.23, 39.58], [-4.98, 1.67, 38.56], [-7.31, 0.0, 38.28], [-6.63, 4.0, 37.16], [-5.93, 2.46, 36.07], [-5.93, 5.19, 35.77], [-6.53, 1.22, 34.75], [-4.95, 1.65, 33.5], [-7.29, 0.02, 33.31], [-6.82, 3.94, 32.36], [-5.68, 3.21, 30.82], [-10.07, 0.28, 43.38], [-8.96, 5.12, 42.0], [-8.31, 3.5, 41.12], [-8.29, 0.83, 40.79], [-8.99, 2.33, 39.58], [-7.32, 2.78, 38.56], [-9.66, 1.11, 38.28], [-8.97, 5.11, 37.16], [-8.3, 3.56, 36.09], [-8.26, 0.83, 35.76], [-9.05, 2.39, 34.75], [-7.35, 2.73, 33.65], [-9.65, 1.21, 33.24], [-8.94, 5.15, 32.32], [-8.56, 3.34, 31.2], [-0.68, 1.39, 43.38], [-11.3, 0.7, 42.0], [-10.66, 4.61, 41.12], [-10.64, 1.93, 40.79], [-11.34, 3.44, 39.58], [-9.67, 3.88, 38.56], [-0.27, 2.21, 38.28], [-11.32, 0.68, 37.16], [-10.63, 4.67, 36.08], [-10.66, 1.89, 35.8], [-11.27, 3.43, 34.73], [-9.64, 3.96, 33.65], [-0.27, 2.23, 33.23], [-11.29, 0.62, 32.38], [-10.67, 4.71, 30.68], [-3.03, 2.5, 43.38], [-1.92, 1.8, 42.0], [-1.27, 0.18, 41.12], [-1.25, 3.04, 40.79], [-1.95, 4.54, 39.58], [-0.28, 4.99, 38.56], [-2.62, 3.32, 38.28], [-1.94, 1.79, 37.16], [-1.25, 0.26, 36.05], [-1.24, 3.03, 35.77], [-1.96, 4.58, 34.74], [-0.29, 4.91, 33.54], [-2.66, 3.32, 33.32], [-2.02, 1.83, 32.24], [-0.63, 1.18, 30.82], [-5.38, 3.6, 43.38], [-4.26, 2.91, 42.0], [-3.62, 1.29, 41.12], [-3.6, 4.14, 40.79], [-4.3, 0.12, 39.58], [-2.63, 0.56, 38.56], [-4.96, 4.42, 38.28], [-4.28, 2.89, 37.16], [-3.6, 1.36, 36.05], [-3.6, 4.13, 35.78], [-4.29, 0.12, 34.68], [-2.6, 0.57, 33.54], [-5.0, 4.41, 33.13], [-4.21, 2.81, 32.24], [-3.6, 1.18, 31.08]], "relaxed_positions_A": [[-5.86, 2.75, 8.27], [-3.9, 1.4, 8.25], [-7.81, 0.0, 10.19], [-5.86, 4.15, 10.19], [-5.86, 2.77, 12.14], [-7.82, 1.38, 12.14], [-7.82, 0.0, 14.1], [-5.87, 4.15, 14.1], [-5.87, 2.77, 16.05], [-7.82, 1.38, 16.05], [-7.82, 5.53, 18.01], [-5.87, 4.15, 18.01], [-5.87, 2.77, 19.96], [-7.82, 1.38, 19.96], [-7.82, 0.0, 21.92], [-5.87, 4.15, 21.92], [-5.87, 2.77, 23.87], [-7.82, 1.38, 23.87], [-7.83, 0.03, 25.87], [-5.88, 4.18, 25.77], [-5.83, 2.82, 27.7], [-7.77, 1.42, 27.85], [-7.72, 0.25, 29.94], [-5.85, 4.28, 29.57], [-5.86, 3.64, 7.02], [-3.9, 0.52, 7.05], [-1.95, 2.75, 8.27], [-11.72, 1.4, 8.25], [-3.9, 0.0, 10.19], [-1.95, 4.15, 10.19], [-1.95, 2.77, 12.14], [-3.91, 1.38, 12.14], [-3.91, 0.0, 14.1], [-1.96, 4.15, 14.1], [-1.96, 2.77, 16.05], [-3.91, 1.38, 16.05], [-3.91, 5.53, 18.01], [-1.96, 4.15, 18.01], [-1.96, 2.77, 19.96], [-3.91, 1.38, 19.96], [-3.91, 0.0, 21.92], [-1.96, 4.15, 21.92], [-1.96, 2.77, 23.87], [-3.91, 1.38, 23.87], [-3.91, 5.51, 25.79], [-1.94, 4.14, 25.85], [-1.98, 2.76, 27.82], [-3.9, 1.39, 27.7], [-3.83, 0.03, 29.66], [-2.17, 3.79, 30.01], [-1.95, 3.64, 7.02], [-11.72, 0.52, 7.05], [-9.77, 2.75, 8.27], [-7.81, 1.4, 8.25], [-11.72, 0.0, 10.19], [-9.77, 4.15, 10.19], [-9.77, 2.77, 12.14], [-11.73, 1.38, 12.14], [0.0, 0.0, 14.1], [-9.78, 4.15, 14.1], [-9.78, 2.77, 16.05], [0.0, 1.38, 16.05], [0.0, 5.53, 18.01], [-9.78, 4.15, 18.01], [-9.78, 2.77, 19.96], [0.0, 1.38, 19.96], [0.0, 0.0, 21.92], [-9.78, 4.15, 21.92], [-9.78, 2.77, 23.87], [0.0, 1.38, 23.87], [-11.72, 5.51, 25.8], [-9.77, 4.12, 25.89], [-9.78, 2.75, 27.92], [-0.01, 1.35, 27.74], [-0.49, 5.35, 29.54], [-9.33, 4.06, 29.91], [-9.77, 3.64, 7.02], [-7.81, 0.52, 7.05], [-7.76, 4.7, 43.42], [-6.65, 4.0, 42.03], [-6.01, 2.38, 41.16], [-5.98, 5.24, 40.82], [-6.69, 1.21, 39.62], [-5.02, 1.66, 38.59], [-7.35, -0.01, 38.31], [-6.67, 3.99, 37.19], [-5.97, 2.45, 36.11], [-5.97, 5.19, 35.82], [-6.61, 1.22, 34.79], [-5.02, 1.65, 33.54], [-7.35, -0.01, 33.39], [-6.86, 3.94, 32.37], [-5.74, 3.18, 30.85], [-10.11, 0.27, 43.42], [-9.0, 5.11, 42.03], [-8.35, 3.49, 41.16], [-8.33, 0.81, 40.82], [-9.03, 2.32, 39.62], [-7.36, 2.76, 38.59], [-9.7, 1.09, 38.31], [-9.02, 5.09, 37.19], [-8.33, 3.55, 36.12], [-8.32, 0.8, 35.83], [-9.03, 2.36, 34.79], [-7.39, 2.73, 33.64], [-9.69, 1.18, 33.32], [-8.97, 5.14, 32.41], [-8.66, 3.34, 31.24], [-0.73, 1.38, 43.42], [-11.35, 0.69, 42.03], [-10.7, 4.59, 41.16], [-10.68, 1.92, 40.82], [-11.38, 3.43, 39.62], [-9.71, 3.87, 38.59], [-0.31, 2.2, 38.31], [-11.36, 0.67, 37.19], [-10.69, 4.66, 36.11], [-10.69, 1.89, 35.82], [-11.37, 3.42, 34.75], [-9.71, 3.92, 33.71], [-0.32, 2.21, 33.27], [-11.32, 0.62, 32.37], [-10.75, 4.72, 30.57], [-3.07, 2.48, 43.42], [-1.96, 1.79, 42.03], [-1.31, 0.17, 41.16], [-1.29, 3.03, 40.82], [-1.99, 4.53, 39.62], [-0.33, 4.98, 38.59], [-2.66, 3.31, 38.31], [-1.98, 1.78, 37.19], [-1.28, 0.24, 36.09], [-1.3, 2.99, 35.83], [-1.95, 4.55, 34.76], [-0.32, 4.93, 33.51], [-2.71, 3.29, 33.36], [-2.09, 1.83, 32.27], [-0.73, 1.1, 30.85], [-5.42, 3.59, 43.42], [-4.31, 2.9, 42.03], [-3.66, 1.28, 41.16], [-3.64, 4.13, 40.82], [-4.34, 0.11, 39.62], [-2.67, 0.55, 38.59], [-5.0, 4.41, 38.31], [-4.32, 2.88, 37.19], [-3.65, 1.34, 36.08], [-3.63, 4.12, 35.8], [-4.34, 0.11, 34.7], [-2.66, 0.52, 33.58], [-5.05, 4.4, 33.18], [-4.26, 2.79, 32.28], [-3.67, 1.17, 31.09]], "largest_force_eV_per_A": 0.079}, "notes_on_the_results": {"warnings": ["Alone, the slab of SiGe has states deep in its gap, as a face that isn't fully reconstructed does. Its bare levels, the dipole and the work may therefore be far from a real surface's, and so may the line-up where the crystals hardly bond."]}, "run_times": ["structure search with the learned potential PET-MAD and D3 (153 atoms): 379 s on 16 vCPUs (AMD EPYC).", "r²SCAN+rVV10 potentials and edges of a bulk crystal in our DFT code (2 atoms): 3 s on 16 vCPUs (AMD EPYC).", "HSE06 band edges of a bulk crystal in our DFT code (2 atoms): 4 s on 16 vCPUs (AMD EPYC).", "r²SCAN+rVV10 relaxation of a slab in our DFT code, 3 runs (75 to 153 atoms): 65 to 894 s each on 16 vCPUs (AMD EPYC).", "r²SCAN+rVV10 single point of a slab in our DFT code (153 atoms): 187 s on 60 vCPUs (AMD EPYC).", "r²SCAN+rVV10 single point of a slab in our DFT code, 2 runs (75 to 78 atoms): 93 to 116 s each on 16 vCPUs (AMD EPYC)."]}